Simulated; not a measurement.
{"material": "amorphous Mg₅₆Si₃₃Al₆Ti₅ oxide", "family": "silicate, aluminate and oxynitride glasses", "design": {"Al": 6, "Mg": 56, "Sr": 0, "La": 0, "Y": 0, "Sc": 0, "Ta": 0, "Ti": 5, "nitrogen": 0}, "nominal_atomic_percent": {"Mg": 23.24, "Si": 13.69, "Al": 2.49, "Ti": 2.08, "O": 58.51}, "method": "One small cell of this glass, which a learned potential quenched from the melt. r²SCAN in the DFT code relaxed the atoms without spin, in a cell whose volume the potential had set, and HSE06 was run on the result. A gap lies between a cell's highest filled and lowest empty levels at Γ, so tail and defect states count. The formation energy is from the elements' crystals and O₂ and N₂ molecules, with no correction. The quench is many orders of magnitude faster than any real melt's, and the glass has no hydrogen or pores, so a deposited film may be denser or lighter. This composition may crystallise or unmix when it is really melted.", "check_against_measurements": "None of these values has been checked against measurements.", "atoms_in_the_cell": {"Al": 2, "Mg": 18, "O": 47, "Si": 11, "Ti": 2}, "shows_crystalline_order": false, "formation_energy_ev_per_atom": -2.957, "r2scan_gap_ev": 3.842, "hse06_gap_ev": 5.217, "relaxation": {"converged": true, "steps": 6, "energy_change_ev": -0.09, "largest_force_left_ev_per_angstrom": 0.024}, "structure_from_the_learned_potential": {"cubic_cell_side_angstrom": 9.925, "positions_angstrom": {"Al": [[2.649, 6.849, 9.648], [6.271, 7.672, 1.454]], "Mg": [[3.225, 3.024, 8.323], [1.07, 9.456, 2.992], [3.673, 4.992, 2.392], [7.862, 8.823, 8.557], [7.723, 6.586, 6.699], [9.636, 4.993, 4.264], [3.757, 0.336, 0.348], [1.201, 2.05, 5.392], [5.047, 1.138, 2.625], [1.05, 5.101, 7.153], [8.694, 1.376, 4.282], [5.811, 1.166, 8.348], [5.01, 5.177, 7.862], [6.937, 3.272, 3.117], [0.789, 0.679, 9.552], [2.945, 7.391, 5.109], [6.093, 9.218, 5.612], [2.963, 0.142, 7.509]], "O": [[1.39, 7.038, 6.229], [8.94, 0.689, 8.727], [9.477, 1.37, 6.115], [0.778, 2.321, 0.926], [7.405, 7.827, 5.214], [3.402, 5.617, 4.335], [4.737, 3.936, 9.344], [9.899, 9.641, 1.295], [7.404, 1.319, 2.664], [4.632, 9.443, 8.584], [3.866, 3.07, 4.731], [9.078, 7.699, 7.585], [7.641, 3.072, 4.921], [4.073, 6.812, 8.59], [4.615, 1.969, 7.063], [7.179, 3.669, 0.595], [2.553, 5.475, 0.768], [7.759, 2.768, 7.548], [9.575, 6.852, 3.843], [4.692, 6.825, 2.036], [7.128, 8.991, 0.432], [3.386, 4.593, 6.866], [9.152, 9.427, 3.853], [5.447, 1.61, 0.331], [1.415, 4.036, 5.326], [4.913, 9.221, 1.898], [8.999, 4.903, 6.274], [5.226, 0.826, 4.628], [2.724, 0.936, 5.73], [0.748, 1.615, 3.526], [2.814, 8.292, 0.746], [2.031, 3.76, 2.452], [1.378, 9.129, 8.021], [2.934, 1.143, 2.129], [4.362, 8.295, 6.301], [6.506, 4.934, 6.669], [1.233, 6.609, 8.68], [2.708, 8.337, 3.384], [1.439, 3.85, 8.647], [7.114, 0.304, 7.061], [8.252, 4.628, 2.765], [9.479, 5.017, 0.502], [5.15, 3.444, 2.166], [2.623, 1.31, 9.027], [7.098, 6.252, 0.835], [7.409, 8.184, 2.717], [6.409, 7.577, 7.837]], "Si": [[4.172, 1.673, 5.528], [3.7, 8.138, 2.128], [5.603, 3.221, 0.579], [0.758, 7.729, 7.569], [4.876, 8.02, 7.846], [8.443, 1.279, 7.331], [7.691, 3.885, 6.338], [3.042, 4.384, 5.288], [1.69, 2.193, 2.294], [8.441, 7.944, 3.992], [8.009, 4.989, 1.189]], "Ti": [[8.167, 9.772, 1.763], [1.171, 4.196, 0.463]]}}, "structure_relaxed_by_dft": {"cubic_cell_side_angstrom": 9.925, "positions_angstrom": {"Al": [[2.62, 6.854, 9.669], [6.281, 7.656, 1.444]], "Mg": [[3.243, 3.024, 8.334], [1.078, 9.465, 2.984], [3.663, 4.983, 2.404], [7.885, 8.8, 8.56], [7.735, 6.586, 6.688], [9.666, 5.011, 4.262], [3.756, 0.341, 0.358], [1.195, 2.034, 5.386], [5.025, 1.176, 2.631], [1.058, 5.097, 7.163], [8.674, 1.384, 4.252], [5.81, 1.151, 8.36], [5.024, 5.186, 7.869], [6.976, 3.286, 3.067], [0.79, 0.713, 9.532], [2.957, 7.393, 5.125], [6.07, 9.217, 5.623], [2.969, 0.152, 7.523]], "O": [[1.425, 7.021, 6.246], [8.949, 0.685, 8.703], [9.46, 1.351, 6.086], [0.774, 2.353, 0.909], [7.375, 7.838, 5.21], [3.406, 5.613, 4.349], [4.765, 3.944, 9.346], [9.891, 9.669, 1.298], [7.399, 1.315, 2.642], [4.635, 9.435, 8.612], [3.872, 3.065, 4.742], [9.095, 7.71, 7.542], [7.626, 3.064, 4.897], [4.047, 6.821, 8.595], [4.605, 1.932, 7.069], [7.187, 3.639, 0.642], [2.554, 5.476, 0.784], [7.747, 2.761, 7.521], [9.58, 6.869, 3.909], [4.693, 6.835, 2.048], [7.142, 8.979, 0.446], [3.387, 4.584, 6.881], [9.127, 9.428, 3.817], [5.431, 1.62, 0.334], [1.429, 4.022, 5.338], [4.908, 9.25, 1.899], [8.993, 4.897, 6.25], [5.2, 0.808, 4.627], [2.715, 0.931, 5.731], [0.738, 1.627, 3.515], [2.808, 8.309, 0.761], [2.021, 3.778, 2.451], [1.394, 9.129, 8.025], [2.908, 1.167, 2.117], [4.363, 8.302, 6.329], [6.506, 4.931, 6.653], [1.218, 6.601, 8.684], [2.727, 8.346, 3.398], [1.448, 3.836, 8.657], [7.105, 0.286, 7.07], [8.297, 4.654, 2.745], [9.463, 5.04, 0.439], [5.141, 3.439, 2.168], [2.632, 1.316, 9.035], [7.071, 6.222, 0.82], [7.434, 8.133, 2.703], [6.407, 7.548, 7.858]], "Si": [[4.164, 1.664, 5.532], [3.713, 8.154, 2.132], [5.607, 3.22, 0.588], [0.778, 7.727, 7.567], [4.877, 8.016, 7.871], [8.427, 1.271, 7.315], [7.685, 3.882, 6.311], [3.055, 4.377, 5.305], [1.666, 2.217, 2.281], [8.438, 7.942, 4.008], [8.025, 4.986, 1.168]], "Ti": [[8.176, 9.739, 1.796], [1.152, 4.218, 0.451]]}}, "run_times": ["a learned potential's quench at 7 K/ps in LAMMPS, 4 melts to a run, 4 runs (400 atoms): 2,890 to 4,595 s each on 4 vCPUs (AMD EPYC, Intel Xeon).", "a learned potential's quench of 6 small cells in LAMMPS (82 atoms): 297 s on 4 vCPUs (AMD EPYC).", "r²SCAN relaxation, 6 runs (79 to 82 atoms): 27 to 50 s each on 16 vCPUs (AMD EPYC, Intel Xeon).", "r²SCAN single point, 6 runs (79 to 82 atoms): 5 to 22 s each on 16 vCPUs (AMD EPYC, Intel Xeon).", "HSE06 single point, 6 runs (79 to 82 atoms): 16 to 37 s each on 16 vCPUs (AMD EPYC, Intel Xeon)."]}